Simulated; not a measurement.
{"series": "Pairs of B on a site of Si with a defect between the sites in silicon, at the charge -1", "what_changes": "the partner", "about": "These values are gathered from the members' own records, and the series may have further members that aren't given here. A pair of members is compared in the methods that have both. The methods disagree on it if two put it in opposite orders, each by more than any stated margin, and it's otherwise too close to tell if one is within that margin. Signs are counted likewise. A percentage is null where the mean size is within the margin. Agreement between methods doesn't show that they're right.", "quantities": [{"quantity": "the relaxation volume with the Fermi level tied to the valence band's edge, in Å³", "methods_and_checks": ["Plane-wave PAW DFT, from supercells' stresses, with each method on its own lattice. Against measurements, and as a share of their mean size, HSE06 missed the volumes of 12 dopants in Si, Ge, GaAs and diamond by 20% on average, the pressure shifts of 16 levels in Si, Ge, GaAs and InP by 19%, and the traceless dipoles of 6 defects in Si and diamond by 26%, with every clear sign right. Most of those levels' shifts are largely the band's own. No other host was checked, and so no oxide or nitride."], "members": [{"member": "an interstitial C", "HSE06": -3.9, "DD-r²SCAN": -3.9, "r²SCAN": -4.1}, {"member": "an interstitial Ni", "HSE06": -14.8, "DD-r²SCAN": -14.8, "r²SCAN": -14.8, "HSEsol": -15.1}, {"member": "an interstitial O", "HSE06": -6.1, "DD-r²SCAN": -6.1, "r²SCAN": -6.2}, {"member": "an interstitial Si", "HSE06": 1.1, "DD-r²SCAN": 1.0, "r²SCAN": 0.7}], "agreement": {"margin": 0.7, "all methods": {"on_each_member's_sign": {"agree": 3, "disagree": 0, "too_close_to_tell": 1}, "on_each_pair's_order": {"agree": 6, "disagree": 0}}, "DD-r²SCAN against HSE06": {"on_each_member's_sign": {"agree": 4, "disagree": 0}, "on_each_pair's_order": {"agree": 6, "disagree": 0}, "mean_difference": -0.025, "mean_absolute_difference_as_percent_of_the_mean_size": 0.4, "mean_absolute_difference_in_changes_between_members_as_percent_of_their_mean_size": 0.6}, "r²SCAN against HSE06": {"on_each_member's_sign": {"agree": 3, "disagree": 0, "too_close_to_tell": 1}, "on_each_pair's_order": {"agree": 6, "disagree": 0}, "mean_difference": -0.175, "mean_absolute_difference_as_percent_of_the_mean_size": 2.7, "mean_absolute_difference_in_changes_between_members_as_percent_of_their_mean_size": 2.6}}}]}